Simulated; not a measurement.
{"formula": "Gd5Lu3O12", "space_group": "I2_12_12_1", "property": "phonon spectrum", "method": {"name": "harmonic phonons by finite displacements in r²SCAN", "program": "The DFT code for the forces and phonopy 4.13 for the interpolation, with our own scripts for the force constants and sums", "known_error": "In our tests of r²SCAN on magnetic insulators, mostly with a U, the highest optical frequency at Γ, without any longitudinal shift, was typically 1% from the measured one and at worst 35% (17 crystals), and the entropy, which lacks the spins' part, up to 22% too low (4)."}, "notes": ["The force constants are from frozen waves at 5 distinct wavevectors, on a superlattice that is at least 18 Å across.", "The LO–TO splitting is from Born charges and ε∞ found by perturbation theory with PBEsol, on the crystal as relaxed in PBEsol, so the longitudinal modes and the highest frequency are less sure than the rest.", "The optical frequencies at Γ are without the shift of the longitudinal modes.", "The sums over the modes are given whether or not the crystal survives to each temperature, and leave out anharmonicity, thermal expansion and the spins' part.", "The forces are those of its calculated ferrimagnetic order at 0 K.", "An instability between the calculated wavevectors could be missed, as could a weak one to a uniform strain.", "The Debye temperature is that of a Debye spectrum with the same mean frequency, and can lie far from the usual one, which rests on the sound waves.", "The dispersion's lines are in the reciprocal axes of the conventional cell, and run from Γ up to the wave that doubles the primitive cell. A point with * is interpolated, which is least sure for the lowest branches, and can make a real mode imaginary. At ζ = 0 the longitudinal modes have their shift for that direction. Only the lowest and the highest modes are listed, and … stands for the rest.", "Wavevectors q are in the reciprocal axes of the conventional cell.", "The remaining notes are on the crystal's structure and ground state.", "The gap in r²SCAN is typically 20 to 30% too narrow, by our tests.", "r²SCAN can choose the wrong magnetic order, or give one to a crystal that really has none."], "caution": "The crystal's structure or ground state is in some doubt; see the notes after the results.", "structure": {"cell": {"a": 10.626, "b": 10.629, "c": 10.655}, "sites": [["Gd", "4a", 0.0332, 0, 0.25], ["Gd", "4b", 0.25, 0.4687, 0], ["Gd", "4b", 0.25, 0.9666, 0], ["Gd", "4c", 0, 0.25, 0.0314], ["Gd", "4c", 0, 0.25, 0.5353], ["Lu", "4a", 0.5344, 0, 0.25], ["Lu", "8d", 0.2475, 0.2498, 0.7514], ["O", "8d", 0.1081, 0.3505, 0.876], ["O", "8d", 0.1137, 0.1558, 0.3782], ["O", "8d", 0.1181, 0.1088, 0.6575], ["O", "8d", 0.1226, 0.3877, 0.1541], ["O", "8d", 0.1534, 0.379, 0.6152], ["O", "8d", 0.155, 0.1223, 0.1116]], "relaxed_in": "r²SCAN", "starting_structure": "a guess, made by putting other elements into another crystal's structure, and relaxing or resizing it with learned potentials"}, "values": {"has_imaginary_modes": false, "highest_frequency_cm-1": 599, "optical_frequencies_at_gamma_cm-1": [84, 86, 87, 88, 93, 93, 93, 94, 96, 99, 100, 101, 110, 111, 112, 118, 123, 124, 124, 129, 129, 129, 131, 132, 135, 142, 143, 143, 145, 146, 168, 170, 171, 173, 175, 175, 175, 178, 180, 184, 184, 187, 217, 218, 219, 265, 268, 271, 293, 294, 300, 302, 306, 309, 309, 312, 312, 317, 318, 319, 323, 323, 324, 330, 336, 337, 339, 340, 340, 341, 342, 344, 344, 345, 352, 361, 367, 368, 368, 371, 375, 378, 380, 383, 386, 396, 399, 403, 410, 421, 422, 424, 424, 440, 440, 449, 454, 455, 455, 468, 469, 474, 502, 511, 517, 518, 544, 545, 547, 558, 562, 568, 574, 578, 583, 584, 588], "highest_longitudinal_frequency_at_gamma_cm-1": 589, "frequencies_at_zone_boundary_cm-1": {"q = (1/2, 0, 1/2)": [53, 54, 63, 65, 78, 79, 89, 91, 92, 93, 97, 97, 101, 102, 104, 105, 114, 114, 117, 118, 118, 119, 121, 121, 125, 126, 127, 128, 139, 140, 143, 143, 155, 158, 165, 166, 171, 172, 182, 183, 192, 195, 196, 197, 201, 203, 204, 205, 267, 273, 288, 288, 290, 290, 297, 297, 299, 301, 304, 309, 310, 312, 314, 315, 327, 329, 334, 335, 338, 338, 341, 343, 346, 351, 353, 358, 360, 360, 368, 369, 373, 375, 378, 381, 383, 387, 389, 393, 395, 398, 402, 407, 422, 424, 439, 440, 447, 449, 453, 454, 457, 465, 468, 471, 512, 512, 517, 521, 537, 539, 553, 556, 560, 563, 566, 566, 587, 587, 589, 591], "q = (0, 1/2, 1/2)": [53, 54, 63, 64, 77, 79, 90, 90, 92, 92, 97, 98, 102, 102, 104, 106, 113, 113, 115, 116, 118, 119, 121, 122, 125, 126, 129, 129, 137, 139, 142, 145, 155, 157, 166, 168, 171, 173, 182, 183, 191, 195, 196, 197, 199, 204, 205, 205, 276, 278, 282, 286, 290, 292, 296, 296, 299, 300, 301, 305, 309, 310, 318, 321, 324, 327, 330, 334, 335, 337, 342, 344, 348, 351, 356, 361, 361, 362, 367, 368, 369, 372, 378, 381, 382, 386, 393, 395, 397, 399, 402, 403, 422, 423, 438, 439, 446, 451, 454, 456, 462, 464, 465, 469, 511, 512, 519, 520, 538, 540, 550, 550, 561, 563, 566, 570, 585, 585, 592, 594], "q = (1/2, 1/2, 0)": [53, 53, 64, 64, 77, 78, 88, 89, 93, 94, 97, 98, 101, 103, 104, 104, 114, 114, 115, 116, 118, 118, 121, 121, 125, 126, 128, 129, 140, 141, 143, 144, 156, 157, 164, 166, 171, 172, 184, 186, 190, 193, 198, 199, 200, 202, 203, 206, 266, 274, 287, 289, 290, 292, 295, 298, 301, 301, 306, 307, 309, 309, 315, 321, 324, 327, 329, 334, 335, 338, 344, 346, 346, 348, 358, 359, 361, 362, 365, 370, 371, 375, 381, 383, 384, 386, 390, 391, 396, 397, 399, 400, 422, 424, 438, 439, 449, 451, 453, 455, 460, 464, 465, 472, 509, 512, 519, 521, 537, 541, 550, 554, 558, 564, 567, 571, 585, 587, 590, 592], "q = (0, 0, 1)": [70, 72, 74, 74, 74, 84, 84, 85, 86, 90, 90, 92, 93, 93, 93, 102, 103, 103, 105, 106, 123, 124, 126, 129, 134, 135, 135, 144, 146, 147, 150, 150, 152, 152, 163, 166, 168, 177, 177, 180, 182, 188, 190, 195, 200, 201, 205, 211, 260, 271, 273, 274, 277, 284, 285, 291, 292, 303, 303, 312, 313, 314, 318, 321, 326, 327, 330, 331, 332, 334, 347, 349, 349, 352, 356, 357, 357, 359, 361, 373, 375, 376, 382, 384, 386, 388, 393, 396, 397, 398, 407, 413, 414, 414, 438, 443, 448, 452, 456, 460, 460, 462, 464, 477, 503, 504, 510, 548, 549, 552, 553, 556, 556, 558, 562, 563, 569, 591, 597, 599]}, "dispersion_cm-1": {"(ζ, 0, 0)": {"ζ = 0": [0, 0, 0, 84, 86, 87, 88, 93, 93, 93, 94, 96, 99, 100, 101, 110, 111, 113, "…", 576, 578, 583, 584, 588], "ζ = 1/2*": [44, 45, 78, 78, 80, 83, 84, 86, 88, 93, 93, 94, 98, 101, 101, "…", 574, 577, 586, 592, 594], "ζ = 1": [70, 72, 74, 74, 74, 84, 84, 85, 86, 90, 91, 92, 93, 93, 93, "…", 563, 569, 591, 597, 599]}, "(0, ζ, 0)": {"ζ = 0": [0, 0, 0, 84, 86, 87, 88, 93, 93, 93, 94, 96, 99, 100, 101, 110, 111, 112, "…", 578, 582, 583, 584, 589], "ζ = 1/2*": [44, 45, 78, 79, 79, 84, 84, 85, 91, 92, 92, 93, 98, 99, 103, "…", 575, 576, 590, 591, 594], "ζ = 1": [70, 72, 74, 74, 74, 84, 84, 85, 86, 90, 91, 92, 93, 93, 93, "…", 563, 569, 591, 597, 599]}, "(0, 0, ζ)": {"ζ = 0": [0, 0, 0, 84, 86, 87, 88, 93, 93, 93, 94, 96, 99, 100, 101, 110, 112, 112, "…", 577, 578, 583, 585, 588], "ζ = 1/2*": [43, 45, 78, 79, 81, 85, 85, 86, 88, 91, 93, 93, 99, 99, 101, "…", 573, 581, 586, 590, 596], "ζ = 1": [70, 72, 74, 74, 74, 84, 84, 85, 86, 90, 91, 92, 93, 93, 93, "…", 563, 569, 591, 597, 599]}}, "density_of_states": {"bin_width_cm-1": 40, "percent_of_modes": [0, 4, 13, 10, 9, 3, 2, 11, 11, 11, 5, 7, 3, 4, 6]}, "mean_frequency_cm-1": 296, "mean_frequency_by_element_cm-1": {"Gd": 148, "Lu": 134, "O": 398}, "debye_temperature_of_the_mean_frequency_K": 568, "widest_gap_cm-1": 40, "branch_groups": [{"branches": 48, "range_cm-1": [0, 219], "kinetic_energy_percent": {"Gd": 59, "Lu": 36}}, {"branches": 56, "range_cm-1": [259, 477], "kinetic_energy_percent": {"O": 97}}, {"branches": 16, "range_cm-1": [502, 599], "kinetic_energy_percent": {"O": 97}}], "zero_point_energy_meV_per_atom": 55.1, "vibrational_free_energy_meV_per_atom": {"50 K": 55, "100 K": 53, "200 K": 42, "298 K": 22, "600 K": -76, "1000 K": -264}, "vibrational_entropy_J_per_K_mol_atoms": {"50 K": 1.8, "100 K": 6.2, "200 K": 15.3, "298 K": 22.9, "600 K": 38.5, "1000 K": 50.9}, "isochoric_heat_capacity_J_per_K_mol_atoms": {"50 K": 3.9, "100 K": 9.4, "200 K": 17.0, "298 K": 20.6, "600 K": 23.7, "1000 K": 24.5}, "isochoric_specific_heat_at_298_K_J_per_g_K": 0.273, "mean_on_site_force_constant_N_per_m": {"Gd": 249, "Lu": 228, "O": 160}, "rms_displacement_along_one_axis_at_298_K_Å": {"Gd": 0.063, "Lu": 0.064, "O": 0.076}, "rms_displacement_along_one_axis_at_0_K_Å": {"Gd": 0.03, "Lu": 0.029, "O": 0.054}, "rms_displacement_by_axis_at_298_K_Å": {"Gd": {"a": 0.063, "b": 0.063, "c": 0.063}, "Lu": {"a": 0.064, "b": 0.064, "c": 0.063}, "O": {"a": 0.076, "b": 0.076, "c": 0.076}}}, "ground_state": {"method": "r²SCAN", "program": "dft", "energy_above_hull_meV_per_atom": 9, "magnetic_order": "ferrimagnetic", "kind_of_order_is_decided_in_this_method": false}, "notes_on_the_results": {"notes": ["The zone's boundary is listed only where a wave doubles the cell. The softest mode there has 48% of its kinetic energy on Lu and 42% on Gd.", "The remaining notes are on the crystal's structure and ground state.", "The magnetic order is undecided, since the lowest states are too close to rank with confidence."]}, "run_times": {"this_property": ["r²SCAN single point, 280 runs (spin-polarised): from 50 s (40 atoms, 32 k-points) to 3.7 min (80 atoms, 16 k-points) on 16 vCPUs (AMD EPYC), summing to 12 h.", "PBEsol single point (40 atoms, 3×3×3 k-mesh, spin-polarised): 73 s on 4 vCPUs (AMD EPYC).", "PBEsol single point (40 atoms, 72 k-points, spin-polarised): 53 s on 16 vCPUs (AMD EPYC).", "PBEsol relaxation (40 atoms, 3×3×3 k-mesh, spin-polarised, 6 steps): 46 s on 16 vCPUs (AMD EPYC).", "PBEsol single point with band energies, 2 runs (40 atoms, 72 k-points, spin-polarised): 63 s (bands at 12 k-points) and 1.9 min (bands at 38 k-points) on 16 vCPUs (AMD EPYC).", "PBEsol DFPT permittivity and Born charges with their ground state (40 atoms, 3×3×3 k-mesh, further k-points of its own for the field's response, spin-polarised): 3.0 min on 16 vCPUs (AMD EPYC).", "phonopy, phonon spectrum and thermal properties from given force constants (40 atoms): 9 s on 4 vCPUs (AMD EPYC).", "phonopy, phonon density of states from given force constants (40 atoms): 3 s on 4 vCPUs (AMD EPYC).", "phonopy, phonon dispersion from given force constants (40 atoms): 2 s on 4 vCPUs (AMD EPYC).", "Together these used 193 vCPU-hours."]}}